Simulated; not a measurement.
{"formula": "GdBiO4", "space_group": "P2_1/c", "property": "phonon spectrum", "method": {"name": "harmonic phonons by finite displacements in r²SCAN", "program": "The DFT code for the forces and phonopy 4.13 for the interpolation, with our own scripts for the force constants and sums", "known_error": "In our tests of r²SCAN on magnetic insulators, mostly with a U, the highest optical frequency at Γ, without any longitudinal shift, was typically 1% from the measured one and at worst 35% (17 crystals), and the entropy, which lacks the spins' part, up to 22% too low (4)."}, "notes": ["The force constants are from frozen waves at 8 distinct wavevectors, on a superlattice that is at least 11 Å across.", "The LO–TO splitting is from Born charges and ε∞ found by perturbation theory with PBEsol, on the crystal as relaxed in PBEsol, so the longitudinal modes and the highest frequency are less sure than the rest.", "The optical frequencies at Γ are without the shift of the longitudinal modes.", "The sums over the modes are given whether or not the crystal survives to each temperature, and leave out anharmonicity, thermal expansion and the spins' part.", "An instability between the calculated wavevectors could be missed, as could a weak one to a uniform strain.", "The Debye temperature is that of a Debye spectrum with the same mean frequency, and can lie far from the usual one, which rests on the sound waves.", "The dispersion's lines are in the reciprocal axes of the conventional cell, and run from Γ up to the wave that doubles the primitive cell. A point with * is interpolated, which is least sure for the lowest branches, and can make a real mode imaginary. At ζ = 0 the longitudinal modes have their shift for that direction.", "Wavevectors q are in the reciprocal axes of the conventional cell.", "The vibrations are calculated without spin–orbit coupling, which can shift them with such heavy atoms.", "The remaining notes are on the crystal's structure and ground state.", "The gap in r²SCAN is typically 20 to 30% too narrow, by our tests.", "r²SCAN can choose the wrong magnetic order, or give one to a crystal that really has none."], "caution": "The crystal's structure or ground state is in some doubt; see the notes after the results.", "structure": {"cell": {"a": 7.776, "b": 5.505, "c": 7.778, "beta": 96.8}, "sites": [["Gd", "4e", 0.1356, 0.2311, 0.3881], ["Bi", "4e", 0.3392, 0.7276, 0.182], ["O", "4e", 0.1109, 0.5083, 0.1664], ["O", "4e", 0.1625, 0.0006, 0.115], ["O", "4e", 0.3301, 0.6007, 0.9272], ["O", "4e", 0.4214, 0.0987, 0.8188]], "relaxed_in": "r²SCAN", "starting_structure": "a guess, made by putting other elements into another crystal's structure, and relaxing or resizing it with learned potentials"}, "values": {"has_imaginary_modes": false, "highest_frequency_cm-1": 663, "optical_frequencies_at_gamma_cm-1": [63, 72, 86, 91, 98, 101, 103, 113, 115, 124, 124, 126, 136, 143, 145, 145, 149, 151, 154, 156, 179, 179, 180, 209, 216, 223, 230, 233, 240, 246, 251, 268, 280, 288, 290, 305, 311, 325, 330, 338, 357, 363, 374, 388, 394, 397, 417, 423, 430, 439, 442, 460, 470, 473, 492, 503, 517, 544, 561, 561, 576, 590, 592, 594, 616, 625, 627, 645, 659], "highest_longitudinal_frequency_at_gamma_cm-1": 663, "frequencies_at_zone_boundary_cm-1": {"q = (1/2, 0, 0)": [32, 43, 57, 62, 85, 90, 91, 98, 99, 103, 109, 110, 120, 123, 127, 128, 135, 141, 153, 154, 155, 159, 165, 168, 179, 187, 204, 225, 230, 230, 231, 237, 246, 260, 263, 270, 294, 295, 304, 314, 316, 328, 361, 362, 363, 373, 397, 399, 411, 429, 430, 437, 443, 444, 456, 465, 494, 512, 515, 517, 525, 570, 577, 582, 590, 592, 599, 621, 625, 640, 643, 658], "q = (0, 0, 1/2)": [49, 49, 61, 61, 82, 82, 97, 97, 107, 107, 112, 112, 127, 127, 132, 132, 135, 135, 141, 141, 153, 153, 164, 164, 181, 181, 205, 205, 226, 226, 236, 236, 248, 248, 286, 286, 291, 291, 306, 306, 343, 343, 364, 364, 374, 374, 395, 395, 406, 406, 419, 419, 449, 449, 473, 473, 497, 497, 519, 519, 548, 548, 570, 570, 594, 594, 609, 609, 637, 637, 656, 656], "q = (1/2, 0, 1/2)": [53, 53, 78, 78, 81, 81, 89, 89, 104, 104, 114, 114, 123, 123, 133, 133, 141, 141, 142, 142, 154, 154, 161, 161, 181, 181, 199, 199, 227, 227, 238, 238, 246, 246, 289, 289, 291, 291, 299, 299, 337, 337, 357, 357, 374, 374, 400, 400, 407, 407, 434, 434, 442, 442, 465, 465, 506, 506, 520, 520, 548, 548, 563, 563, 593, 593, 612, 612, 637, 637, 651, 651], "q = (0, 1/2, 0)": [62, 62, 79, 79, 84, 84, 92, 92, 98, 98, 102, 102, 111, 111, 135, 135, 142, 142, 165, 165, 171, 171, 174, 174, 178, 178, 199, 199, 217, 217, 253, 253, 272, 272, 283, 283, 290, 290, 304, 304, 338, 338, 347, 347, 384, 384, 402, 402, 420, 420, 429, 429, 458, 458, 467, 467, 493, 493, 512, 512, 562, 562, 577, 577, 598, 598, 601, 601, 629, 629, 650, 650], "q = (1/2, 1/2, 1/2)": [68, 68, 78, 78, 86, 86, 93, 93, 110, 110, 113, 113, 125, 125, 130, 130, 142, 142, 155, 155, 167, 167, 168, 168, 183, 183, 206, 206, 223, 223, 262, 262, 267, 267, 279, 279, 284, 284, 292, 292, 329, 329, 354, 354, 382, 382, 395, 395, 418, 418, 441, 441, 461, 461, 463, 463, 506, 506, 520, 520, 555, 555, 556, 556, 591, 591, 601, 601, 645, 645, 645, 645], "q = (1/2, 1/2, 0)": [71, 71, 76, 76, 87, 87, 90, 90, 95, 95, 99, 99, 120, 120, 132, 132, 143, 143, 160, 160, 167, 167, 174, 174, 184, 184, 213, 213, 220, 220, 256, 256, 263, 263, 276, 276, 289, 289, 304, 304, 334, 334, 354, 354, 386, 386, 401, 401, 410, 410, 438, 438, 463, 463, 472, 472, 477, 477, 508, 508, 566, 566, 579, 579, 594, 594, 603, 603, 627, 627, 652, 652], "q = (0, 1/2, 1/2)": [73, 73, 75, 75, 90, 90, 95, 95, 97, 97, 105, 105, 120, 120, 135, 135, 144, 144, 162, 162, 166, 166, 168, 168, 173, 173, 203, 203, 229, 229, 255, 255, 272, 272, 276, 276, 293, 293, 300, 300, 332, 332, 354, 354, 379, 379, 405, 405, 413, 413, 422, 422, 463, 463, 463, 463, 509, 509, 517, 517, 550, 550, 574, 574, 588, 588, 596, 596, 645, 645, 646, 646]}, "dispersion_cm-1": {"(ζ, 0, 0)": {"ζ = 0": [0, 0, 0, 63, 72, 86, 91, 97, 103, 103, 113, 115, 124, 126, 126, 136, 143, 145, 149, 151, 154, 156, 161, 179, 179, 180, 209, 222, 223, 230, 240, 245, 246, 251, 272, 280, 288, 290, 305, 312, 325, 330, 338, 357, 363, 374, 394, 397, 417, 423, 430, 439, 442, 444, 464, 470, 473, 503, 517, 544, 545, 561, 561, 576, 592, 592, 594, 619, 627, 634, 645, 659], "ζ = 1/4*": [20, 26, 52, 65, 67, 86, 95, 97, 99, 103, 104, 121, 124, 124, 128, 132, 137, 144, 150, 153, 155, 159, 160, 175, 178, 183, 207, 223, 224, 233, 234, 241, 249, 254, 267, 274, 289, 297, 302, 313, 321, 329, 349, 359, 363, 373, 397, 397, 415, 426, 429, 439, 439, 450, 462, 465, 479, 506, 521, 529, 532, 564, 573, 583, 591, 592, 595, 620, 625, 638, 644, 659], "ζ = 1/2": [32, 43, 57, 62, 85, 90, 91, 98, 99, 103, 109, 110, 120, 123, 127, 128, 135, 141, 153, 154, 155, 159, 165, 168, 179, 187, 204, 225, 230, 230, 231, 237, 246, 260, 263, 270, 294, 295, 304, 314, 316, 328, 361, 362, 363, 373, 397, 399, 411, 429, 430, 437, 443, 444, 456, 465, 494, 512, 515, 517, 525, 570, 577, 582, 590, 592, 599, 621, 625, 640, 643, 658]}, "(0, ζ, 0)": {"ζ = 0": [0, 0, 0, 63, 72, 91, 93, 97, 101, 103, 115, 124, 124, 126, 129, 139, 143, 145, 145, 149, 151, 154, 156, 179, 179, 180, 209, 215, 228, 230, 233, 240, 251, 258, 268, 280, 288, 290, 305, 311, 325, 330, 338, 363, 374, 387, 388, 394, 397, 423, 429, 430, 442, 460, 470, 473, 492, 503, 508, 517, 549, 561, 561, 590, 592, 594, 602, 616, 625, 627, 645, 663], "ζ = 1/4*": [35, 44, 66, 74, 79, 92, 93, 94, 99, 103, 110, 113, 115, 120, 122, 123, 141, 150, 153, 156, 160, 166, 167, 176, 177, 183, 204, 212, 218, 221, 247, 253, 264, 266, 271, 275, 286, 294, 304, 309, 333, 334, 344, 357, 379, 387, 395, 399, 405, 423, 425, 428, 447, 461, 463, 476, 489, 503, 503, 520, 552, 561, 568, 586, 594, 594, 601, 615, 624, 629, 646, 659], "ζ = 1/2": [62, 62, 79, 79, 84, 84, 92, 92, 98, 98, 102, 102, 111, 111, 135, 135, 142, 142, 165, 165, 171, 171, 174, 174, 178, 178, 199, 199, 217, 217, 253, 253, 272, 272, 283, 283, 290, 290, 304, 304, 338, 338, 347, 347, 384, 384, 402, 402, 420, 420, 429, 429, 458, 458, 467, 467, 493, 493, 512, 512, 562, 562, 577, 577, 598, 598, 601, 601, 629, 629, 650, 650]}, "(0, 0, ζ)": {"ζ = 0": [0, 0, 0, 63, 72, 86, 91, 97, 103, 103, 113, 115, 124, 125, 126, 136, 143, 145, 146, 149, 153, 154, 156, 179, 180, 189, 209, 216, 223, 230, 235, 240, 246, 251, 279, 280, 288, 290, 305, 325, 330, 338, 357, 363, 374, 376, 388, 397, 397, 417, 423, 430, 439, 442, 470, 473, 483, 503, 514, 517, 544, 561, 561, 576, 592, 594, 614, 624, 627, 628, 645, 659], "ζ = 1/4*": [27, 31, 55, 61, 83, 83, 87, 91, 101, 111, 111, 118, 122, 129, 130, 130, 138, 139, 146, 151, 151, 154, 157, 173, 181, 186, 200, 217, 225, 227, 232, 243, 243, 249, 281, 283, 290, 291, 304, 318, 335, 342, 359, 367, 370, 377, 390, 398, 400, 413, 419, 426, 444, 447, 470, 474, 487, 507, 515, 516, 539, 561, 568, 578, 579, 599, 610, 616, 629, 642, 643, 660], "ζ = 1/2": [49, 49, 61, 61, 82, 82, 97, 97, 107, 107, 112, 112, 127, 127, 132, 132, 135, 135, 141, 141, 153, 153, 164, 164, 181, 181, 205, 205, 226, 226, 236, 236, 248, 248, 286, 286, 291, 291, 306, 306, 343, 343, 364, 364, 374, 374, 395, 395, 406, 406, 419, 419, 449, 449, 473, 473, 497, 497, 519, 519, 548, 548, 570, 570, 594, 594, 609, 609, 637, 637, 656, 656]}}, "density_of_states": {"bin_width_cm-1": 40, "percent_of_modes": [0, 5, 12, 10, 8, 6, 7, 7, 5, 5, 7, 6, 5, 3, 7, 4, 3]}, "mean_frequency_cm-1": 312, "mean_frequency_by_element_cm-1": {"Gd": 129, "Bi": 156, "O": 397}, "debye_temperature_of_the_mean_frequency_K": 599, "widest_gap_cm-1": 0, "zero_point_energy_meV_per_atom": 58.0, "vibrational_free_energy_meV_per_atom": {"50 K": 58, "100 K": 56, "200 K": 44, "298 K": 25, "600 K": -73, "1000 K": -258}, "vibrational_entropy_J_per_K_mol_atoms": {"50 K": 1.9, "100 K": 6.4, "200 K": 15.4, "298 K": 22.7, "600 K": 38.2, "1000 K": 50.4}, "isochoric_heat_capacity_J_per_K_mol_atoms": {"50 K": 4.0, "100 K": 9.4, "200 K": 16.5, "298 K": 20.1, "600 K": 23.5, "1000 K": 24.4}, "isochoric_specific_heat_at_298_K_J_per_g_K": 0.28, "mean_on_site_force_constant_N_per_m": {"Gd": 197, "Bi": 432, "O": 171}, "rms_displacement_along_one_axis_at_298_K_Å": {"Gd": 0.071, "Bi": 0.06, "O": 0.088}, "rms_displacement_along_one_axis_at_0_K_Å": {"Gd": 0.032, "Bi": 0.026, "O": 0.058}, "rms_displacement_by_axis_at_298_K_Å": {"Gd": {"a": 0.077, "b": 0.067, "c": 0.067}, "Bi": {"a": 0.06, "b": 0.06, "c": 0.059}, "O": {"a": 0.091, "b": 0.086, "c": 0.086}}}, "ground_state": {"method": "r²SCAN", "program": "dft", "energy_above_hull_meV_per_atom": 0, "magnetic_order": "antiferromagnetic", "kind_of_order_is_decided_in_this_method": false}, "notes_on_the_results": {"notes": ["The zone's boundary is listed only where a wave doubles the cell. The softest mode there has 51% of its kinetic energy on Bi, 33% on Gd and 16% on O, and moves the atoms mostly along b. O moves furthest.", "The spectrum has no gap wider than 6 cm⁻¹.", "The forces are those of its calculated antiferromagnetic order at 0 K.", "The remaining notes are on the crystal's structure and ground state.", "An estimate puts this formula's other structure higher. It rests on a stored DFT result in the DFT code's r²SCAN+rVV10, shifted by a fit to the scale of the DFT code's r²SCAN. Only the shift depends on a structure that a learned potential relaxed.", "The magnetic order is undecided, since the lowest states are too close to rank with confidence."]}, "run_times": {"this_property": ["r²SCAN single point, 163 runs (spin-polarised): from 29 s (24 atoms, 64 k-points) to 4.4 min (48 atoms, 32 k-points) on 16 vCPUs, summing to 4.5 h.", "PBEsol single point (24 atoms, 32 k-points, spin-polarised): 28 s on 4 vCPUs (AMD EPYC).", "PBEsol single point, 2 runs (24 atoms, spin-polarised): 35 s (128 k-points) and 37 s (120 k-points) on 16 vCPUs (AMD EPYC).", "PBEsol relaxation (24 atoms, 54 k-points, spin-polarised, 6 steps): 36 s on 16 vCPUs (AMD EPYC).", "PBEsol single point with band energies, 2 runs (24 atoms, 120 k-points, spin-polarised): 39 s (bands at 11 k-points) and 1.7 min (bands at 127 k-points) on 16 vCPUs (AMD EPYC).", "PBEsol DFPT permittivity and Born charges with their ground state (24 atoms, 72 k-points, 640-point k-mesh for the field's response in a reduced basis, spin-polarised): 7.7 min on 32 vCPUs (AMD EPYC).", "phonopy, phonon spectrum and thermal properties from given force constants (24 atoms): 7 s on 4 vCPUs (AMD EPYC).", "phonopy, phonon density of states from given force constants (24 atoms): 4 s on 4 vCPUs (AMD EPYC).", "phonopy, phonon dispersion from given force constants (24 atoms): 2 s on 4 vCPUs (AMD EPYC).", "Together these used 78 vCPU-hours."]}}